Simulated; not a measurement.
{"formula": "Ra2Cu2PaSe5", "space_group": "C2/m", "property": "Bader charges", "method": {"name": "r²SCAN+rVV10, with Bader's analysis of the density", "program": "our DFT code", "known_error": "In our tests on over 100 crystals, our DFT code's and VASP's mean charges of an element differed by 0.01 e in the median, and by about 0.3 e at most, in perchlorates, where our DFT code's match a calculation with all the electrons."}, "notes": ["Sites are numbered by element in the order of the structure's list, and are given only where an element's atoms differ by 0.05 e or more.", "A Bader charge is not an oxidation state: in a salt it's usually smaller, and in an alloy it also counts how the atoms share the space.", "Our own script averages the atoms' charges, and gives any maximum of the density on a bond between two like atoms of a non-metal or metalloid to those atoms.", "The values leave out spin–orbit coupling.", "The remaining notes are on the crystal's structure and ground state.", "Nearly all the compounds of Ra from which the hull is built are copies of like elements' compounds, so a missing competing phase is likelier than usual.", "Few compounds of Pa have been made, so a missing competing phase is likelier than usual.", "A partly filled 5f shell has several states in r²SCAN, and a calculation can end in one that is up to 0.1 eV per atom above the lowest, with another gap and another ranking of the magnetic orders.", "r²SCAN puts the filled 5f levels of protactinium too high and the empty ones too low, so the real gap may be much wider than r²SCAN's.", "r²SCAN+rVV10 can choose the wrong magnetic order, or give one to a crystal that really has none."], "caution": "The crystal's structure or ground state is in some doubt; see the notes after the results.", "structure": {"cell": {"a": 14.478, "b": 4.219, "c": 9.748, "beta": 115.64}, "sites": [["Ra", "4i", 0.1774, 0, 0.7012], ["Cu", "4i", 0.4518, 0, 0.7104], ["Pa", "2a", 0, 0, 0], ["Se", "2d", 0, 0.5, 0.5], ["Se", "4i", 0.1421, 0, 0.3095], ["Se", "4i", 0.3852, 0, 0.0628]], "relaxed_in": "r²SCAN+rVV10", "starting_structure": "a guess, made by putting other elements into another crystal's structure, with its cell estimated from like compounds, by learned potentials and a fit to DFT's volumes"}, "values": {"mean_charges_e": {"Ra": 1.48, "Cu": 0.34, "Pa": 2.01, "Se": -1.13}, "charges_of_unlike_sites_e": {"Se1": -1.19, "Se2": -1.07, "Se3": -1.15}, "mean_basin_volumes_Å3": {"Ra": 30.2, "Cu": 14.6, "Pa": 21.1, "Se": 31.6}}, "ground_state": {"method": "r²SCAN+rVV10", "program": "our DFT code", "energy_above_hull_meV_per_atom": 0, "magnetic_order": "antiferromagnetic", "kind_of_order_is_decided_in_this_method": false}, "notes_on_the_results": {"notes": ["The remaining notes are on the crystal's structure and ground state.", "The ground state's moments on protactinium are the spins alone, without the orbital moments that spin–orbit coupling brings. The real moments on protactinium, and their order, may be quite different, or they may vanish.", "The magnetic order is undecided, since the lowest states are too close to rank with confidence."]}, "run_times": {"this_property": ["Our DFT code, r²SCAN+rVV10 single point with Bader charges (20 atoms, 192 k-points, spin-polarised): 6.0 min on 16 vCPUs (Intel Xeon)."]}}